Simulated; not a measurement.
{"series": "Local modes of N_i–N_i(+2) across hosts", "what_changes": "the host", "about": "These values are gathered from the members' own records, and the series may have further members that aren't given here. A pair of members is compared in the methods that have both. The methods disagree on it if two put it in opposite orders, each by more than any stated margin, and it's otherwise too close to tell if one is within that margin. Signs are counted likewise. A percentage is null where the mean size is within the margin. Agreement between methods doesn't show that they're right.", "quantities": [{"quantity": "the harmonic wavenumber of the highest local vibrational mode of the defect's light atoms and their neighbours, in cm⁻¹", "methods_and_checks": ["Plane-wave PAW DFT in VASP, by finite displacements, in cells of 64 to 224 sites. Each method relaxes the defect itself, on one fixed lattice. A mode counts as local only outside the host's phonon bands, so a defect with none may still vibrate faster than one whose mode lies in a gap between them. Another method's value is for the mode that is highest in r²SCAN, though it may not be that method's own highest. It's r²SCAN's value times their ratio, which may be from a smaller cell or fewer k-points. A small v is a vacancy. For modes of heavier atoms, r²SCAN passed a check against 45 measured lines in semiconductors, with none in an oxide. It found no mode for one. Its harmonic values of the rest were 2.0% off on average and 9% at worst, and its changes between defects in one host were 8% off, with the right sign in 269 of the 270 that were over 3%. HSE06 was about 2% off, and PBEsol and RPBE 3 to 4% too low."], "members": [{"member": "monoclinic HfO₂", "note": "In r²SCAN it lies 105% above the host's phonon bands. The light atom with the largest share is N (52%), which is nearest to N at 1.22 Å and O at 1.31 Å.", "r²SCAN": 1681.0, "HSE06": 1777.0, "PBEsol": 1648.0, "RPBE": 1640.0}, {"member": "wurtzite AlN", "note": "In r²SCAN it lies 59% above the host's phonon bands. The light atom with the largest share is N (53%), which is nearest to N at 1.27 Å and N at 1.34 Å.", "r²SCAN": 1431.0, "HSE06": 1541.0, "PBEsol": 1429.0, "RPBE": 1400.0}, {"member": "wurtzite GaN", "note": "In r²SCAN it lies 87% above the host's phonon bands. The light atom with the largest share is N (57%), which is nearest to N at 1.28 Å and N at 1.34 Å.", "r²SCAN": 1387.0, "HSE06": 1496.0, "PBEsol": 1387.0, "RPBE": 1365.0}], "agreement": {"margin": 10.0, "all methods": {"on_each_member's_sign": {"agree": 3, "disagree": 0}, "on_each_pair's_order": {"agree": 3, "disagree": 0}}, "HSE06 against r²SCAN": {"on_each_member's_sign": {"agree": 3, "disagree": 0}, "on_each_pair's_order": {"agree": 3, "disagree": 0}, "mean_difference": 105.0, "mean_absolute_difference_as_percent_of_the_mean_size": 7.0, "mean_absolute_difference_in_changes_between_members_as_percent_of_their_mean_size": 4.8}, "PBEsol against r²SCAN": {"on_each_member's_sign": {"agree": 3, "disagree": 0}, "on_each_pair's_order": {"agree": 3, "disagree": 0}, "mean_difference": -11.7, "mean_absolute_difference_as_percent_of_the_mean_size": 0.8, "mean_absolute_difference_in_changes_between_members_as_percent_of_their_mean_size": 11.2}, "RPBE against r²SCAN": {"on_each_member's_sign": {"agree": 3, "disagree": 0}, "on_each_pair's_order": {"agree": 3, "disagree": 0}, "mean_difference": -31.3, "mean_absolute_difference_as_percent_of_the_mean_size": 2.1, "mean_absolute_difference_in_changes_between_members_as_percent_of_their_mean_size": 6.5}}}]}